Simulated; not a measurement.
{"formula": "YMg4Ru", "space_group": "Cmmm", "property": "plasma frequency and Fermi velocity", "method": {"name": "r²SCAN", "program": "The DFT code and BoltzTraP2 26.3.1", "known_error": "In our tests on 28 metals, its plasma frequencies missed the measured ones by 13% in the median and were mostly too high, most of all in the magnets Fe and FeSn, at 1.7 and 2.6 times the measured."}, "notes": ["BoltzTraP2 interpolated the bands from 3404 irreducible k-points. The sums over the Fermi surface are at 300 K, without spin–orbit coupling. The plasma frequency is Drude's, unscreened. All electrons are taken to have one mean free path λ, which isn't calculated. Correlations that make electrons heavier are left out."], "values": {"plasma_frequency_eV": 3.21, "rms_fermi_velocity_1e5_m_per_s": 4.32, "resistivity_times_mean_free_path_1e-16_ohm_m2": 22.1, "lowest_plasma_frequency_eV": 2.62, "highest_plasma_frequency_eV": 3.83, "resistivity_times_mean_free_path_along_best_axis_1e-16_ohm_m2": 16.9, "resistivity_times_mean_free_path_along_worst_axis_1e-16_ohm_m2": 29.8}, "structure": {"cell": {"a": 12.897, "b": 19.284, "c": 4.156}, "sites": [["Y", "4g", 0.2956, 0, 0], ["Y", "4i", 0, 0.3621, 0], ["Mg", "2a", 0, 0, 0], ["Mg", "2c", 0.5, 0, 0.5], ["Mg", "4i", 0, 0.1675, 0], ["Mg", "8p", 0.2506, 0.1655, 0], ["Mg", "8q", 0.1251, 0.255, 0.5], ["Mg", "8q", 0.1328, 0.0833, 0.5], ["Ru", "8q", 0.1482, 0.4004, 0.5]], "relaxed_in": "r²SCAN", "starting_structure": "a guess, made by putting other elements into another crystal's structure, and relaxing or resizing it with learned potentials"}, "ground_state": {"method": "r²SCAN", "program": "dft", "energy_above_hull_meV_per_atom": 20, "magnetic_order": "none"}, "notes_on_the_results": {"notes": ["The plasma frequency is 3.83 eV along c, 3.05 along b and 2.62 along a, with a root mean square of 3.21. On their own k-mesh, these sums have 0.45 states per eV and atom at the Fermi level.", "The resistivity times λ is 16.9 × 10⁻¹⁶ Ω m² along c, 23.2 along b and 29.8 along a, with a harmonic mean of 22.1."]}, "run_times": {"this_property": ["r²SCAN single point with band energies, 15 runs (24 atoms, 90 k-points): from 27 s (bands at 81 k-points) to 3.0 min (bands at 851 k-points) on 16 vCPUs, summing to 22 min.", "BoltzTraP2, band interpolation and Boltzmann transport, 5 runs (24 atoms): from 2 s (13 bands, 33 irreducible k-points) to 11 s (14 bands, 1,300 irreducible k-points) on 4 vCPUs (AMD EPYC), summing to 25 s.", "BoltzTraP2, band interpolation and Boltzmann transport (24 atoms, 14 bands, 3,404 irreducible k-points): 45 s on 32 vCPUs (AMD EPYC).", "Together these used 6.2 vCPU-hours."]}}